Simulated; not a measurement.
{"property": "ideal shear strength", "host": "InP", "host_structure": "wurtzite", "load": "shear on (0 0 0 1) along [2 -1 -1 0]", "series": ["Ideal strengths of wurtzite InP", "The ideal strength of wurtzite crystals in shear on (0 0 0 1) along [2 -1 -1 0]"], "definition": "The crystal's (0 0 0 1) planes, whose normal is z, are sheared evenly towards [2 -1 -1 0], which is x, with its atoms and the other five stresses relaxed. The ideal strength is the first peak of the true stress against the engineering strain, along a path that keeps the cell's periodicity and the symmetry that the load leaves. It is an upper bound for a crystal with no defects, and real ones usually fail far below it.", "method": "r²SCAN, PBEsol and RPBE each relaxed the crystal and followed its own path, in VASP 6.6.1 (a patched build), in a cell of 4 atoms with 1,152 k-points and Gaussian smearing of 0.1 eV. All values are from plane waves to 600 eV and the PAW datasets In_d_GW and P_h. Stresses were corrected for the basis's Pulay stress. An optimiser of ours relaxed whatever the load's symmetry leaves free, until what was left should change the stress by about 1% or 0.02 GPa, though a point, even the peak, can be some 6% high where the crystal is about to give way. The highest point was then nudged, within that symmetry, and relaxed again more tightly. A fall of under 2% or 0.03 GPa isn't counted as a peak. The peak is the highest calculated point, so its strain can be off by half a step, and its stress can be about 2% low. HSE06 is a single point at r²SCAN's peak, on 81 k-points. Its stress is the slope of its energy along that path, with r²SCAN's change to the finer mesh added, so it only estimates its own peak. The runs had no spin, and at the highest stress a start from parallel moments found no lower state. r²SCAN's path was tested near its highest stress, and further back if it was unstable there. The test took the phonons by finite displacements (Phonopy), at the 8 wavevectors of a supercell of 32 atoms with 24 k-points, and long waves in every direction from the elastic constants under that stress. It misses instabilities at other wavevectors, and any that has healed by that strain. Wavevectors are in the conventional cell's reciprocal vectors. Gaps are those on the k-mesh. There is no spin–orbit coupling, zero-point motion or temperature.", "known_errors": "On the cases calculated so far, the main method missed its check against published measurements, most of them taken from abstracts or at second hand: a crystal's lowest limit in shear differed from the stress at an indenter's first pop-in by 38% (1.9 GPa) at the median of 22 crystals, and was the higher in 12, and the order was right in 83% of the pairs whose measurements differ by over 30%. In a sample of cases, a finer k-mesh with less smearing moved most peaks by under 1%, but several metals' by up to 7%. Where a curve pauses, the mesh can also decide whether that pause counts as the first peak, and so change the value severalfold. Single points in a second code, our DFT code, on the same structures gave most peak stresses within 2%, and all over 1 GPa within 6%. Where PBEsol's peak was estimated in the same way as HSE06's, as a test, it missed that functional's own by 1% at the median, but by over 10% in a few cases.", "peak_stress_GPa": {"r2SCAN": 5.64, "PBEsol": 4.98, "RPBE": 5.13, "HSE06": 6.07}, "agreement": "The methods span 1.09 GPa, or 20% of their mean size.", "strain_at_the_peak_percent": {"r2SCAN": 31.5, "PBEsol": 28.0, "RPBE": 30.1}, "how_the_path_ends": {"r2SCAN, PBEsol and RPBE": "The stress passes through a smooth peak."}, "earlier_instability": "In r²SCAN no tested phonon or long wave is clearly unstable at a strain of 28.0%, where the stress is 100% of its highest.", "peak_stress_over_modulus_under_this_load_r2SCAN": 0.2, "unstrained_crystal": {"space_group": "P6_3mc (186)", "conventional_cell_to_which_the_indices_refer": {"r2SCAN": {"a_ang": 4.168, "c_ang": 6.845, "gamma": 120.0}, "PBEsol": {"a_ang": 4.149, "c_ang": 6.811, "gamma": 120.0}, "RPBE": {"a_ang": 4.248, "c_ang": 6.967, "gamma": 120.0}}, "modulus_under_this_load_from_the_elastic_constants_r2SCAN_GPa": 28.2, "the_same_from_a_parabola_through_the_path's_first_three_points_r2SCAN_GPa": 27.4, "structure_r2SCAN": {"cell_ang": [[4.168, 0.0, 0.0], [-2.084, 3.61, 0.0], [0.0, 0.0, 6.845]], "atoms_ang": ["In 0.000 2.407 0.008", "In 2.084 1.203 3.431", "P 0.000 2.407 2.572", "P 2.084 1.203 5.994"]}}, "path_r2SCAN": {"columns": ["strain_percent", "stress_GPa", "energy_meV_per_atom", "volume_change_percent", "strain_along_z_percent", "the_In–P_bond_that_stretches_most_ang", "gap_eV"], "rows": ["0.0 | 0.0 | 0.0 | 0.0 | 0.0 | 2.564 | 1.09", "1.4 | 0.39 | 0.4 | 0.0 | 0.0 | 2.564 | 1.07", "3.5 | 0.98 | 2.8 | 0.0 | 0.0 | 2.564 | 1.02", "7.0 | 1.93 | 11.0 | -0.1 | 0.0 | 2.568 | 0.91", "10.5 | 2.83 | 24.5 | -0.3 | 0.0 | 2.573 | 0.8", "14.0 | 3.64 | 43.0 | -0.6 | 0.0 | 2.58 | 0.69", "17.5 | 4.35 | 65.9 | -0.9 | 0.0 | 2.59 | 0.61", "21.0 | 4.93 | 92.8 | -1.4 | 0.0 | 2.601 | 0.54", "24.5 | 5.37 | 122.6 | -1.9 | -0.2 | 2.613 | 0.49", "28.0 | 5.63 | 154.7 | -2.6 | -0.3 | 2.628 | 0.45", "31.5 | 5.64 | 188.0 | -3.4 | -0.6 | 2.643 | 0.22", "33.2 | 5.59 | 204.5 | -3.8 | -0.7 | 2.652 | 0.1", "35.0 | 5.39 | 220.6 | -4.2 | -0.9 | 2.661 | 0.0"]}, "tests_of_stability_r2SCAN": {"columns": ["strain_percent", "lowest_phonon", "stiffness_of_the_softest_long_wave_GPa"], "rows": ["28.0 | 0.95 THz at q = (0, 0, 0.5) | 5.0"]}, "path_PBEsol_strain_percent_and_stress_GPa": "0.0 0.0; 1.4 0.37; 3.5 0.92; 7.0 1.81; 10.5 2.64; 14.0 3.38; 17.5 4.01; 21.0 4.51; 24.5 4.85; 28.0 4.98; 29.8 4.93; 31.5 4.76", "path_RPBE_strain_percent_and_stress_GPa": "0.0 0.0; 1.4 0.37; 3.5 0.89; 7.0 1.75; 10.5 2.56; 14.0 3.3; 17.5 3.94; 21.0 4.46; 24.5 4.85; 28.0 5.08; 30.1 5.13; 31.5 5.11; 33.2 5.02; 35.0 4.83", "at_the_highest_stress_r2SCAN": {"space_group": "Cc (9)", "stresses_xx_yy_zz_yz_xz_xy_GPa_tension_positive": [0.01, 0.01, -0.01, 0.0, 5.64, 0.0], "bonds_in_the_cell_with_their_lengths_unstrained_and_here_ang": ["2 In–P: 2.56 to 2.64", "2 In–P: 2.56 to 2.63", "2 In–P: 2.56 to 2.54", "2 In–P: 2.56 to 2.53"], "structure": {"cell_ang": [[3.97, 0.0, 0.0], [-1.985, 3.683, 0.0], [2.156, 0.0, 6.806]], "atoms_ang": ["In -0.098 2.418 0.065", "In 2.965 1.264 3.468", "P 0.911 2.599 2.501", "P 3.974 1.084 5.904"]}}, "gaps_there_on_HSE06's_mesh_eV": {"HSE06": 0.67, "r2SCAN": 0.55}, "run_times": ["r²SCAN relaxation of the crystal, in VASP (4 atoms): 426 s on 16 vCPUs (Intel Xeon).", "r²SCAN relaxations along the path, in VASP, 2 runs (4 atoms): 1,159 to 1,238 s each on 16 vCPUs (AMD EPYC).", "r²SCAN single point at the peak, and a trial of moments, in VASP (4 atoms): 451 s on 16 vCPUs (AMD EPYC).", "HSE06 single point at the peak, in VASP (4 atoms): 1,254 s on 32 vCPUs (Intel Xeon).", "r²SCAN single point at the peak, in VASP (4 atoms): 58 s on 16 vCPUs (Intel Xeon).", "r²SCAN phonons and stiffness of the unstrained crystal, in VASP (32 atoms): 4,390 s on 32 vCPUs (AMD EPYC).", "r²SCAN phonons and stiffness of the strained crystal, in VASP (32 atoms): 10,798 s on 32 vCPUs (AMD EPYC).", "PBEsol relaxation of the crystal, in VASP (4 atoms): 66 s on 16 vCPUs (Intel Xeon).", "PBEsol relaxations along the path, in VASP (4 atoms): 954 s on 16 vCPUs (AMD EPYC).", "RPBE relaxation of the crystal, in VASP (4 atoms): 83 s on 16 vCPUs (AMD EPYC).", "RPBE relaxations along the path, in VASP (4 atoms): 747 s on 16 vCPUs (Intel Xeon)."]}